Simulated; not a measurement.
{"material": "amorphous Si₅₂Ta₃₇La₁₁ oxynitride with 26% N", "family": "silicate, aluminate and oxynitride glasses", "design": {"Al": 0, "Mg": 0, "Sr": 0, "La": 11, "Y": 0, "Sc": 0, "Ta": 37, "Ti": 0, "nitrogen": 26}, "nominal_atomic_percent": {"Si": 18.02, "Ta": 12.82, "La": 3.81, "O": 48.35, "N": 16.99}, "method": "One small cell of this glass, which a learned potential quenched from the melt. r²SCAN in the DFT code relaxed the atoms without spin, in a cell whose volume the potential had set, and HSE06 was run on the result. A gap lies between a cell's highest filled and lowest empty levels at Γ, so tail and defect states count. The formation energy is from the elements' crystals and O₂ and N₂ molecules, with no correction. The quench is many orders of magnitude faster than any real melt's, and the glass has no hydrogen or pores, so a deposited film may be denser or lighter. This composition may crystallise, unmix or lose nitrogen when it is really melted.", "check_against_measurements": "None of these values has been checked against measurements.", "atoms_in_the_cell": {"La": 3, "N": 14, "O": 39, "Si": 14, "Ta": 11}, "shows_crystalline_order": false, "formation_energy_ev_per_atom": -2.451, "r2scan_gap_ev": 2.75, "hse06_gap_ev": 3.683, "relaxation": {"converged": true, "steps": 8, "energy_change_ev": -0.484, "largest_force_left_ev_per_angstrom": 0.064}, "structure_from_the_learned_potential": {"cubic_cell_side_angstrom": 10.505, "positions_angstrom": {"La": [[3.993, 10.181, 10.227], [8.796, 4.499, 2.327], [2.573, 3.995, 7.481]], "N": [[6.613, 1.981, 6.061], [5.911, 9.975, 5.99], [10.153, 8.213, 9.23], [6.491, 4.094, 0.602], [10.192, 0.71, 2.343], [4.943, 5.828, 1.601], [5.1, 5.597, 8.941], [1.8, 9.849, 3.508], [0.361, 3.348, 1.664], [5.528, 3.13, 2.984], [7.808, 1.803, 1.221], [8.175, 9.325, 7.871], [6.789, 7.336, 7.225], [7.363, 2.396, 8.897]], "O": [[1.787, 2.001, 3.643], [0.068, 10.379, 7.55], [9.593, 6.073, 4.29], [9.319, 5.815, 7.007], [6.98, 7.405, 1.07], [3.54, 0.289, 4.981], [6.913, 0.687, 3.746], [9.873, 0.49, 10.091], [3.025, 1.657, 7.51], [9.905, 3.11, 3.98], [4.299, 2.988, 5.754], [3.667, 6.353, 6.789], [5.113, 0.405, 8.232], [3.538, 3.563, 1.143], [9.821, 8.702, 3.611], [0.904, 4.279, 6.004], [1.696, 9.715, 9.643], [7.769, 4.236, 4.442], [2.363, 5.734, 2.206], [3.807, 7.653, 3.408], [2.729, 8.736, 6.556], [8.35, 9.65, 1.16], [5.783, 9.798, 1.667], [8.959, 3.059, 6.758], [0.551, 5.969, 0.417], [0.558, 8.728, 1.378], [3.102, 7.828, 0.795], [1.298, 7.417, 4.745], [3.929, 0.849, 2.429], [7.955, 6.222, 9.499], [9.69, 8.232, 6.121], [2.118, 7.073, 8.738], [6.681, 4.276, 6.998], [5.358, 5.416, 5.118], [6.315, 9.233, 9.832], [8.686, 0.179, 5.577], [1.77, 3.92, 9.566], [5.455, 1.664, 0.327], [4.42, 8.402, 8.41]], "Si": [[6.867, 2.507, 10.419], [6.934, 8.981, 0.811], [2.791, 0.755, 3.573], [9.319, 9.756, 6.725], [3.184, 7.642, 7.693], [3.591, 6.778, 1.994], [7.104, 0.494, 5.344], [10.179, 7.547, 4.679], [9.053, 0.625, 1.009], [0.318, 2.23, 2.941], [0.138, 9.909, 9.131], [4.992, 4.12, 1.638], [0.298, 9.638, 2.691], [7.451, 2.836, 7.361]], "Ta": [[1.172, 7.665, 10.411], [6.246, 9.207, 7.777], [2.744, 8.603, 4.646], [5.967, 3.677, 4.834], [4.522, 1.161, 6.537], [9.635, 4.417, 5.618], [1.731, 4.368, 0.88], [6.217, 5.916, 10.442], [5.611, 5.875, 7.085], [5.923, 1.205, 2.23], [8.713, 7.245, 8.104]]}}, "structure_relaxed_by_dft": {"cubic_cell_side_angstrom": 10.505, "positions_angstrom": {"La": [[3.979, 10.179, 10.146], [8.558, 4.201, 2.32], [2.558, 3.884, 7.473]], "N": [[6.616, 1.972, 6.108], [5.966, 9.97, 5.998], [10.135, 8.26, 9.219], [6.448, 4.085, 0.601], [10.224, 0.705, 2.313], [4.905, 5.852, 1.55], [5.087, 5.537, 8.968], [1.795, 9.841, 3.503], [0.329, 3.362, 1.655], [5.566, 3.184, 2.971], [7.804, 1.822, 1.221], [8.183, 9.299, 7.843], [6.808, 7.28, 7.325], [7.362, 2.401, 8.906]], "O": [[1.807, 2.01, 3.636], [0.056, 10.427, 7.543], [9.575, 6.087, 4.391], [9.38, 5.796, 7.072], [6.945, 7.417, 1.059], [3.562, 0.274, 4.977], [6.886, 0.78, 3.769], [9.844, 0.536, 10.07], [3.073, 1.583, 7.582], [9.888, 3.029, 4.006], [4.336, 2.968, 5.855], [3.69, 6.381, 6.774], [5.209, 0.414, 8.233], [3.484, 3.579, 1.229], [9.805, 8.708, 3.585], [0.914, 4.255, 5.933], [1.677, 9.773, 9.632], [7.785, 4.191, 4.507], [2.333, 5.805, 2.146], [3.811, 7.665, 3.381], [2.678, 8.728, 6.533], [8.359, 9.663, 1.142], [5.808, 9.82, 1.691], [8.969, 3.098, 6.799], [0.594, 5.973, 0.29], [0.572, 8.695, 1.374], [3.143, 7.899, 0.746], [1.299, 7.425, 4.624], [3.924, 0.871, 2.455], [8.013, 6.16, 9.554], [9.768, 8.254, 6.108], [2.125, 7.096, 8.724], [6.68, 4.291, 6.976], [5.347, 5.384, 5.138], [6.323, 9.24, 9.841], [8.719, 0.172, 5.55], [1.854, 3.939, 9.579], [5.427, 1.696, 0.362], [4.405, 8.418, 8.381]], "Si": [[6.838, 2.5, 10.411], [6.932, 8.99, 0.816], [2.784, 0.738, 3.596], [9.337, 9.749, 6.721], [3.178, 7.657, 7.666], [3.566, 6.832, 1.941], [7.136, 0.513, 5.356], [10.161, 7.56, 4.66], [9.056, 0.636, 1.002], [0.34, 2.24, 2.933], [0.125, 9.956, 9.126], [4.946, 4.151, 1.651], [0.298, 9.619, 2.658], [7.453, 2.861, 7.374]], "Ta": [[1.163, 7.671, 10.351], [6.281, 9.229, 7.773], [2.74, 8.568, 4.63], [5.955, 3.689, 4.857], [4.543, 1.136, 6.549], [9.644, 4.425, 5.641], [1.722, 4.388, 0.867], [6.214, 5.909, 10.434], [5.586, 5.866, 7.159], [5.877, 1.197, 2.243], [8.709, 7.19, 8.155]]}}, "run_times": ["a learned potential's quench at 7 K/ps in LAMMPS, 4 melts to a run, 4 runs (398 to 401 atoms): 4,257 to 4,298 s each on 4 vCPUs (AMD EPYC).", "a learned potential's quench of 6 small cells in LAMMPS (78 atoms): 210 s on 4 vCPUs (AMD EPYC).", "r²SCAN relaxation, 6 runs (78 to 81 atoms): 30 to 137 s each on 16 vCPUs (AMD EPYC).", "r²SCAN single point, 6 runs (78 to 81 atoms): 5 to 10 s each on 16 vCPUs (AMD EPYC, Intel Xeon).", "HSE06 single point, 6 runs (78 to 81 atoms): 12 to 32 s each on 16 vCPUs (AMD EPYC, Intel Xeon)."]}